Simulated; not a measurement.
{"material": "P-3m1 CaMg₂N₂(0001) on C2/c Nb₂O₅(001)", "family": "junctions of semiconductors and insulators", "design": {"substrate": "Nb2O5", "film": "CaMg2N2", "fit": 1}, "method": "One abrupt interface between two stoichiometric slabs in vacuum, at 0 K, with the film strained to the substrate. Indices are on the axes of each space group's standard setting. Each crystal was relaxed beforehand in r²SCAN+rVV10 in VASP. The learned potential PET-MAD ranked its faces and endings, and with D3 chose the arrangement, and but for magnetic metals and some other magnets set the film's thinning and inner displacements and each slab's far face, which DFT holds as they are. r²SCAN+rVV10 in our DFT code (PAW, 480 eV, dipole correction) relaxed up to 6 Å on each side of the interface, and the same atoms of each slab alone, for up to three pairs of endings. The values are those of the pair with the highest work of separation less the cost of its two cuts, which is the potential's less what the bare slabs gain in DFT. Band edges are those of the unstrained bulk crystals in HSE06, plus any spin–orbit shift from r²SCAN in VASP, lined up by the atoms' potentials in each slab's middle, and followed to the interface along any field there.", "check_against_measurements": {"summary": "The valence offsets were compared with published measurements on 103 pairs, whatever face was measured, and the conduction offsets on 40, many of them derived from measured gaps. They were 0.91 and 0.93 eV off (root mean square). Half of the valence offsets were within 0.38 eV, but 19 missed by over 1 eV, and the worst by 3.9 eV. Sorted afterwards, those with a face that is said to be made neutral by a partly filled plane, or with a warning of a field, did no better than predicting no change, and those with a gap of over 6 eV were about 1.2 eV off. The work and the dipole are unchecked. About a fifth of the library was added after this comparison: most of its magnets, ordered alloys and semimetals, every crystal of over 24 atoms, and those with Pr, Nd or a noble gas.", "properties": {"valence offset": {"bar": "missed, with a mean error in a change of 0.92 eV, against a bar of 0.35 and 1.76 for predicting no change", "least_change_taken_as_resolved": "0.95 eV"}, "conduction offset": {"bar": "missed, with a mean error in a change of 0.70 eV, against a bar of 0.35 and 1.42 for predicting no change", "least_change_taken_as_resolved": "0.95 eV"}}}, "known_limit": "Our DFT code often warns that a k-mesh, which is shifted off Γ, lacks the crystal's symmetry. For 107 bulk crystals with that warning, the HSE06 gaps were within 0.1 eV of VASP's. Its effect on the slabs is untested.", "warnings": ["Nothing tests how far the two crystals would react in time, or whether this interface could be grown. Other faces, endings or oxygen contents can give very different values."], "caution": "Some of these results are doubtful; see the notes after them.", "substrate": {"formula": "Nb2O5", "space_group": "C2/c", "lattice_lengths_A": [12.77, 4.868, 5.545], "face": "(001)", "cells_in_the_ending": 1, "outer_planes_before_relaxing": "O, O at 0.9 Å, Nb₂O at 1.5 Å, O at 2.2 Å", "on_the_relaxed_bare_face": "each element's outermost atom lies at a depth of 0.0 Å for O and 1.4 Å for Nb", "hse06_gap_eV": 4.11, "r2scan_rvv10_gap_without_spin_orbit_coupling_eV": 3.09, "spin_orbit_coupling_included": true, "bare_ionisation_energy_eV": 8.95, "bare_electron_affinity_eV": 4.84}, "film": {"formula": "CaMg2N2", "space_group": "P-3m1", "lattice_lengths_A": [3.523, 3.523, 6.041], "face": "(0001)", "cells_in_the_ending": 1, "outer_planes_before_relaxing": "Mg, N at 0.6 Å, Ca at 2.2 Å", "on_the_relaxed_bare_face": "each element's outermost atom lies at a depth of 0.0 Å for Mg, 0.6 Å for N and 2.1 Å for Ca", "note": "The lattice lengths are the unstrained crystal's, and the bare levels the strained film's.", "hse06_gap_eV": 3.31, "r2scan_rvv10_gap_without_spin_orbit_coupling_eV": 2.78, "spin_orbit_coupling_included": false, "bare_ionisation_energy_eV": 4.23, "bare_electron_affinity_eV": 0.92}, "fit": "8 cells of CaMg₂N₂(0001) on 3 of Nb₂O₅(001), with [5-1-40] along [1-30], in 93.2 Å² and 267 atoms; the film is strained by +4.6% and +3.6% in the plane and −2.4% along its normal", "values": {"valence_offset_eV": 2.71, "conduction_offset_eV": 1.91, "work_of_separation_J_per_m2": 1.38, "shortest_distance_across_A": 1.85, "interface_dipole_eV": -2.01, "alignment": "staggered (type II), with the lower conduction edge in Nb₂O₅ and the higher valence edge in CaMg₂N₂"}, "standard_errors": {}, "definitions": {"valence_offset_eV": "The film's valence edge less the substrate's.", "conduction_offset_eV": "The film's conduction edge less the substrate's.", "work_of_separation_J_per_m2": "The energy to part the interface into two relaxed slabs, with the film still strained.", "shortest_distance_across_A": "The shortest distance between an atom of the substrate and one of the film.", "interface_dipole_eV": "How far joining raises the film's levels against the substrate's, from where a common vacuum level puts them."}, "search": ["the learned potential PET-MAD, with D3's dispersion, relaxed 32 placings, and has a work of separation of 1.61 J/m² for this one", "Nb₂O₅ ends, before relaxing and in one cell of its face, in O, O at 0.9 Å, Nb₂O at 1.5 Å, O at 2.2 Å", "CaMg₂N₂ ends, before relaxing and in one cell of its face, in Mg, N at 0.6 Å, Ca at 2.2 Å"], "other_endings": [], "bonding": "shortest distance across 1.85 Å (N–Nb, the film's atom first); contacts within 1.17 times their covalent radii and 0.7 Å of both atoms' shortest: N–Nb 2.1 per nm² at 1.85 Å, Mg–O 11.8 per nm² at 1.93–2.33 Å", "structure": {"cell_A": [[-7.302, -6.385, 0.0], [7.302, -6.385, 0.0], [0.0, 0.0, 50.4]], "symbols": "O O Nb O Nb O O O O Nb O Nb O O O O Nb O Nb O O O O Nb O Nb O O O O Nb O Nb O O O O Nb O Nb O O O O Nb O Nb O O O O Nb O Nb O O O O Nb O Nb O O O O Nb O Nb O O O O Nb O Nb O O O O Nb O Nb O O O O Nb O Nb O O O O Nb O Nb O O O O Nb O Nb O O O O Nb O Nb O O O O Nb O Nb O O O O Nb O Nb O O O O Nb O Nb O O O O Nb O Nb O O O O Nb O Nb O O Mg N Ca N Mg Mg N Ca N Mg Mg N Ca N Mg Mg N Ca N Mg Mg N Ca N Mg Mg N Ca N Mg Mg N Ca N Mg Mg N Ca N Mg Mg N Ca N Mg Mg N Ca N Mg Mg N Ca N Mg Mg N Ca N Mg Mg N Ca N Mg Mg N Ca N Mg Mg N Ca N Mg Mg N Ca N Mg Mg N Ca N Mg Mg N Ca N Mg Mg N Ca N Mg Mg N Ca N Mg Mg N Ca N Mg Mg N Ca N Mg Mg N Ca N Mg Mg N Ca N Mg", "substrate_atoms": 147, "positions_from_the_learned_potential_A": [[2.24, -6.06, 6.89], [-0.16, -4.96, 7.83], [1.3, -6.31, 8.28], [-1.6, -1.84, 8.04], [-1.21, -3.64, 8.63], [-2.79, -4.47, 9.19], [2.74, -6.97, 9.59], [-0.31, -3.38, 10.13], [0.32, -5.98, 10.54], [3.68, -7.03, 11.15], [4.37, -8.81, 11.12], [1.25, -4.25, 11.22], [-2.08, -5.22, 11.85], [-0.28, -1.33, 12.36], [0.28, -4.22, 12.72], [4.52, -6.73, 13.23], [-1.26, -1.36, 13.87], [-1.95, -3.14, 13.88], [-1.26, -4.93, 13.88], [2.08, -5.95, 14.53], [0.28, -2.07, 15.04], [-0.28, -4.94, 15.39], [5.22, -7.45, 15.9], [3.69, -8.47, 16.55], [-2.92, -3.86, 16.56], [1.26, -5.65, 16.56], [2.79, -6.67, 17.21], [-0.28, -2.79, 17.72], [0.28, -5.66, 18.07], [4.52, -8.17, 18.58], [-1.26, -2.8, 19.23], [-1.95, -4.58, 19.23], [-1.26, -6.37, 19.24], [-0.35, -1.0, 19.88], [0.2, -3.51, 20.51], [-0.24, -6.35, 20.72], [-2.15, -2.46, 21.37], [1.16, -3.51, 22.03], [2.03, -5.25, 21.96], [6.1, -7.03, 21.83], [0.34, -1.63, 22.58], [-0.1, -4.25, 23.4], [5.15, -6.88, 23.39], [-2.71, -2.98, 24.21], [-1.38, -4.17, 24.83], [-2.25, -6.04, 24.81], [3.82, -7.5, 24.69], [-0.24, -2.27, 25.15], [4.89, -7.38, 26.12], [-0.2, -12.45, 6.89], [4.71, -4.96, 7.83], [6.17, -6.31, 8.28], [-4.03, -8.23, 8.04], [3.66, -3.64, 8.63], [2.08, -4.47, 9.19], [0.31, -0.59, 9.59], [-2.74, -9.77, 10.13], [5.19, -5.98, 10.54], [-6.05, -7.03, 11.15], [1.93, -2.42, 11.12], [-1.18, -10.63, 11.22], [2.78, -5.22, 11.85], [-2.71, -7.72, 12.36], [-2.16, -10.6, 12.72], [-5.22, -6.73, 13.23], [-3.69, -7.75, 13.87], [2.92, -3.14, 13.88], [3.61, -4.93, 13.88], [-0.35, -12.33, 14.53], [-2.16, -8.46, 15.04], [4.59, -4.94, 15.39], [-4.52, -7.45, 15.9], [1.26, -2.08, 16.55], [1.95, -3.86, 16.56], [6.13, -5.65, 16.56], [-6.95, -6.67, 17.21], [-2.71, -9.18, 17.72], [5.14, -5.66, 18.07], [-5.22, -8.17, 18.58], [-3.69, -9.19, 19.23], [2.92, -4.58, 19.23], [3.61, -6.37, 19.24], [-2.79, -7.39, 19.88], [-2.14, -9.88, 20.43], [4.57, -6.32, 20.76], [2.73, -2.49, 21.31], [-1.14, -9.83, 21.9], [-0.48, -11.64, 21.94], [-3.64, -7.06, 21.87], [-2.11, -8.07, 22.62], [4.69, -4.2, 23.18], [-4.68, -6.94, 23.35], [2.19, -3.09, 23.94], [3.74, -3.78, 24.6], [3.32, -5.52, 25.26], [1.03, -1.1, 24.48], [-2.48, -8.76, 25.51], [-5.07, -7.65, 25.87], [-2.63, -6.06, 6.89], [-5.02, -4.96, 7.83], [-3.57, -6.31, 8.28], [0.84, -8.23, 8.04], [1.22, -10.02, 8.63], [-0.36, -10.86, 9.19], [-2.13, -6.97, 9.59], [2.13, -9.77, 10.13], [-4.55, -5.98, 10.54], [-1.18, -7.03, 11.15], [-0.5, -8.81, 11.12], [-3.62, -4.25, 11.22], [0.35, -11.6, 11.85], [2.15, -7.72, 12.36], [-4.59, -4.22, 12.72], [-0.35, -6.73, 13.23], [1.18, -7.75, 13.87], [0.49, -9.53, 13.88], [1.18, -11.31, 13.88], [-2.79, -5.95, 14.53], [2.71, -8.46, 15.04], [-5.14, -4.94, 15.39], [0.35, -7.45, 15.9], [-1.18, -8.47, 16.55], [-0.49, -10.25, 16.56], [-3.61, -5.65, 16.56], [-2.08, -6.67, 17.21], [2.16, -9.18, 17.72], [-4.59, -5.66, 18.07], [-0.35, -8.17, 18.58], [1.18, -9.19, 19.23], [0.49, -10.97, 19.23], [-6.13, -6.37, 19.24], [2.08, -7.39, 19.88], [2.64, -9.88, 20.57], [-5.14, -6.34, 20.74], [0.36, -8.85, 21.3], [-3.68, -3.5, 22.08], [-2.93, -5.26, 21.97], [1.4, -7.0, 21.79], [2.8, -7.97, 22.66], [2.43, -10.56, 23.54], [0.27, -6.89, 23.27], [-0.28, -9.42, 24.13], [1.23, -10.24, 24.98], [0.37, -12.16, 24.97], [-1.01, -7.54, 24.46], [2.27, -8.45, 25.3], [0.01, -7.06, 25.86], [-1.76, -4.53, 43.51], [-3.58, -5.6, 42.95], [-3.58, -3.46, 41.38], [-1.76, -4.5, 39.8], [-3.58, -5.57, 39.26], [-1.76, -4.5, 37.62], [-3.58, -5.57, 37.07], [-3.59, -3.44, 35.5], [-1.76, -4.5, 33.92], [-3.59, -5.57, 33.37], [-1.77, -4.51, 31.69], [-3.59, -5.58, 31.15], [3.69, -9.54, 29.6], [-1.17, -4.24, 26.7], [-3.36, -6.96, 26.36], [-3.58, -7.73, 43.51], [1.89, -2.4, 42.95], [-5.4, -6.65, 41.38], [-3.58, -7.7, 39.8], [1.89, -2.38, 39.26], [-3.59, -7.69, 37.62], [1.89, -2.38, 37.07], [-5.41, -6.63, 35.5], [-3.59, -7.69, 33.92], [1.89, -2.38, 33.37], [-3.59, -7.73, 31.72], [1.87, -2.37, 31.21], [-5.32, -6.74, 29.56], [-3.46, -7.84, 28.22], [1.94, -2.4, 27.46], [1.89, -4.53, 43.51], [0.07, -5.6, 42.95], [0.07, -3.46, 41.38], [1.89, -4.5, 39.8], [0.07, -5.57, 39.26], [1.89, -4.5, 37.62], [0.07, -5.57, 37.07], [0.07, -3.44, 35.5], [1.89, -4.5, 33.92], [0.07, -5.57, 33.37], [1.91, -4.48, 31.75], [0.06, -5.52, 31.22], [0.21, -3.36, 29.63], [1.91, -4.48, 28.11], [0.32, -5.63, 27.26], [0.07, -7.73, 43.51], [-1.76, -8.79, 42.95], [-1.75, -6.65, 41.38], [0.07, -7.7, 39.8], [-1.76, -8.77, 39.26], [0.07, -7.69, 37.62], [-1.76, -8.76, 37.07], [-1.76, -6.63, 35.5], [0.07, -7.69, 33.92], [-1.76, -8.76, 33.37], [0.06, -7.7, 31.7], [-1.75, -8.78, 31.23], [-1.8, -6.81, 29.59], [0.02, -7.7, 28.45], [-1.69, -8.97, 27.44], [-1.76, -10.92, 43.51], [3.72, -5.6, 42.95], [3.72, -3.46, 41.38], [-1.76, -10.89, 39.8], [3.72, -5.57, 39.26], [-1.76, -10.89, 37.62], [3.72, -5.57, 37.07], [3.72, -3.44, 35.5], [-1.76, -10.88, 33.92], [3.72, -5.57, 33.37], [-1.76, -10.9, 31.73], [3.71, -5.54, 31.26], [3.74, -3.54, 29.55], [-1.81, -11.0, 28.07], [3.69, -5.69, 27.37], [3.72, -7.73, 43.51], [1.89, -8.79, 42.95], [1.9, -6.65, 41.38], [3.72, -7.7, 39.8], [1.89, -8.77, 39.26], [3.72, -7.69, 37.62], [1.89, -8.76, 37.07], [1.89, -6.63, 35.5], [3.72, -7.69, 33.92], [1.89, -8.76, 33.37], [3.71, -7.64, 31.72], [1.91, -8.8, 31.22], [1.82, -6.56, 29.68], [3.44, -7.61, 28.4], [1.71, -8.35, 27.29], [1.89, -10.92, 43.51], [0.07, -11.98, 42.95], [0.07, -9.84, 41.38], [1.89, -10.89, 39.8], [0.07, -11.96, 39.26], [1.89, -10.89, 37.62], [0.07, -11.96, 37.07], [0.07, -9.82, 35.5], [1.89, -10.88, 33.92], [0.07, -11.95, 33.37], [1.9, -10.9, 31.71], [0.09, -11.93, 31.2], [0.02, -9.8, 29.6], [1.21, -10.39, 26.87], [-0.18, -12.0, 27.12], [0.07, -1.34, 43.51], [-1.76, -2.4, 42.95], [5.55, -6.65, 41.38], [0.07, -1.31, 39.8], [-1.76, -2.38, 39.26], [0.07, -1.31, 37.62], [-1.76, -2.38, 37.07], [5.54, -6.63, 35.5], [0.07, -1.31, 33.92], [-1.76, -2.38, 33.37], [0.05, -1.27, 31.7], [-1.78, -2.39, 31.17], [5.54, -6.64, 29.52], [0.19, -1.23, 28.23], [-1.1, -2.16, 26.97]], "relaxed_positions_A": [[2.24, -6.06, 6.89], [-0.16, -4.96, 7.83], [1.3, -6.31, 8.28], [-1.6, -1.84, 8.04], [-1.21, -3.64, 8.63], [-2.79, -4.47, 9.19], [2.74, -6.97, 9.59], [-0.31, -3.38, 10.13], [0.32, -5.98, 10.54], [3.68, -7.03, 11.15], [4.37, -8.81, 11.12], [1.25, -4.25, 11.22], [-2.08, -5.22, 11.85], [-0.28, -1.33, 12.36], [0.28, -4.22, 12.72], [4.52, -6.73, 13.23], [-1.26, -1.36, 13.87], [-1.95, -3.14, 13.88], [-1.26, -4.93, 13.88], [2.08, -5.95, 14.53], [0.28, -2.07, 15.04], [-0.28, -4.94, 15.39], [5.22, -7.45, 15.9], [3.69, -8.47, 16.55], [-2.92, -3.86, 16.56], [1.26, -5.65, 16.56], [2.79, -6.67, 17.21], [-0.28, -2.79, 17.72], [0.28, -5.66, 18.07], [4.52, -8.17, 18.58], [-1.26, -2.8, 19.23], [-1.95, -4.58, 19.23], [-1.26, -6.37, 19.24], [-0.35, -1.0, 19.88], [0.22, -3.5, 20.47], [-0.23, -6.34, 20.7], [-2.12, -2.46, 21.33], [1.17, -3.55, 22.01], [2.06, -5.27, 21.89], [6.1, -7.09, 21.85], [0.36, -1.65, 22.55], [-0.07, -4.26, 23.3], [5.16, -6.89, 23.39], [-2.71, -3.01, 24.12], [-1.38, -4.19, 24.78], [-2.25, -6.06, 24.73], [3.79, -7.5, 24.69], [-0.23, -2.34, 25.09], [4.9, -7.45, 26.06], [-0.2, -12.45, 6.89], [4.71, -4.96, 7.83], [6.17, -6.31, 8.28], [-4.03, -8.23, 8.04], [3.66, -3.64, 8.63], [2.08, -4.47, 9.19], [0.31, -0.59, 9.59], [-2.74, -9.77, 10.13], [5.19, -5.98, 10.54], [-6.05, -7.03, 11.15], [1.93, -2.42, 11.12], [-1.18, -10.63, 11.22], [2.78, -5.22, 11.85], [-2.71, -7.72, 12.36], [-2.16, -10.6, 12.72], [-5.22, -6.73, 13.23], [-3.69, -7.75, 13.87], [2.92, -3.14, 13.88], [3.61, -4.93, 13.88], [-0.35, -12.33, 14.53], [-2.16, -8.46, 15.04], [4.59, -4.94, 15.39], [-4.52, -7.45, 15.9], [1.26, -2.08, 16.55], [1.95, -3.86, 16.56], [6.13, -5.65, 16.56], [-6.95, -6.67, 17.21], [-2.71, -9.18, 17.72], [5.14, -5.66, 18.07], [-5.22, -8.17, 18.58], [-3.69, -9.19, 19.23], [2.92, -4.58, 19.23], [3.61, -6.37, 19.24], [-2.79, -7.39, 19.88], [-2.15, -9.89, 20.44], [4.58, -6.32, 20.74], [2.76, -2.48, 21.26], [-1.13, -9.87, 21.92], [-0.48, -11.66, 21.9], [-3.62, -7.09, 21.88], [-2.09, -8.08, 22.6], [4.73, -4.2, 23.25], [-4.67, -6.95, 23.33], [2.23, -3.13, 23.89], [3.74, -3.79, 24.66], [3.3, -5.57, 25.23], [1.04, -1.15, 24.48], [-2.45, -8.75, 25.51], [-5.03, -7.74, 25.84], [-2.63, -6.06, 6.89], [-5.02, -4.96, 7.83], [-3.57, -6.31, 8.28], [0.84, -8.23, 8.04], [1.22, -10.02, 8.63], [-0.36, -10.86, 9.19], [-2.13, -6.97, 9.59], [2.13, -9.77, 10.13], [-4.55, -5.98, 10.54], [-1.18, -7.03, 11.15], [-0.5, -8.81, 11.12], [-3.62, -4.25, 11.22], [0.35, -11.6, 11.85], [2.15, -7.72, 12.36], [-4.59, -4.22, 12.72], [-0.35, -6.73, 13.23], [1.18, -7.75, 13.87], [0.49, -9.53, 13.88], [1.18, -11.31, 13.88], [-2.79, -5.95, 14.53], [2.71, -8.46, 15.04], [-5.14, -4.94, 15.39], [0.35, -7.45, 15.9], [-1.18, -8.47, 16.55], [-0.49, -10.25, 16.56], [-3.61, -5.65, 16.56], [-2.08, -6.67, 17.21], [2.16, -9.18, 17.72], [-4.59, -5.66, 18.07], [-0.35, -8.17, 18.58], [1.18, -9.19, 19.23], [0.49, -10.97, 19.23], [-6.13, -6.37, 19.24], [2.08, -7.39, 19.88], [2.63, -9.86, 20.55], [-5.14, -6.33, 20.72], [0.35, -8.85, 21.28], [-3.69, -3.54, 22.08], [-2.9, -5.28, 21.92], [1.4, -7.03, 21.82], [2.81, -7.98, 22.64], [2.43, -10.59, 23.46], [0.27, -6.87, 23.25], [-0.28, -9.43, 24.09], [1.22, -10.29, 24.96], [0.4, -12.2, 24.91], [-1.02, -7.56, 24.47], [2.28, -8.51, 25.28], [0.01, -7.02, 25.82], [-1.79, -4.52, 43.57], [-3.61, -5.59, 43.0], [-3.61, -3.45, 41.43], [-1.79, -4.5, 39.85], [-3.61, -5.56, 39.32], [-1.79, -4.49, 37.67], [-3.61, -5.56, 37.13], [-3.61, -3.43, 35.55], [-1.79, -4.49, 33.97], [-3.61, -5.56, 33.42], [-1.8, -4.5, 31.74], [-3.62, -5.57, 31.18], [3.66, -9.51, 29.65], [-1.22, -4.27, 26.62], [-3.37, -6.95, 26.39], [-3.61, -7.72, 43.57], [1.87, -2.4, 43.0], [-5.43, -6.64, 41.43], [-3.61, -7.69, 39.85], [1.86, -2.37, 39.32], [-3.61, -7.68, 37.67], [1.86, -2.37, 37.13], [-5.44, -6.62, 35.55], [-3.61, -7.68, 33.97], [1.86, -2.37, 33.42], [-3.61, -7.72, 31.77], [1.85, -2.36, 31.23], [-5.35, -6.73, 29.62], [-3.5, -7.84, 28.24], [1.93, -2.38, 27.5], [1.86, -4.52, 43.57], [0.04, -5.59, 43.0], [0.04, -3.45, 41.43], [1.86, -4.5, 39.85], [0.04, -5.56, 39.32], [1.86, -4.49, 37.67], [0.04, -5.56, 37.13], [0.04, -3.43, 35.55], [1.86, -4.49, 33.97], [0.04, -5.56, 33.42], [1.88, -4.49, 31.8], [0.03, -5.52, 31.25], [0.19, -3.35, 29.69], [1.86, -4.46, 28.11], [0.28, -5.65, 27.28], [0.04, -7.72, 43.57], [-1.79, -8.78, 43.0], [-1.78, -6.64, 41.43], [0.04, -7.69, 39.85], [-1.79, -8.76, 39.32], [0.04, -7.68, 37.67], [-1.79, -8.75, 37.13], [-1.79, -6.62, 35.55], [0.04, -7.68, 33.97], [-1.79, -8.75, 33.42], [0.04, -7.68, 31.77], [-1.77, -8.78, 31.25], [-1.83, -6.82, 29.63], [-0.04, -7.71, 28.39], [-1.72, -8.97, 27.48], [-1.79, -10.91, 43.57], [3.69, -5.59, 43.0], [3.7, -3.45, 41.43], [-1.79, -10.88, 39.85], [3.69, -5.56, 39.32], [-1.79, -10.88, 37.67], [3.69, -5.56, 37.13], [3.69, -3.43, 35.55], [-1.79, -10.87, 33.97], [3.69, -5.56, 33.42], [-1.79, -10.9, 31.78], [3.69, -5.53, 31.28], [3.71, -3.55, 29.59], [-1.87, -11.01, 28.05], [3.61, -5.68, 27.43], [3.69, -7.72, 43.57], [1.87, -8.78, 43.0], [1.87, -6.64, 41.43], [3.69, -7.69, 39.85], [1.86, -8.76, 39.32], [3.69, -7.68, 37.67], [1.86, -8.75, 37.13], [1.86, -6.62, 35.55], [3.69, -7.68, 33.97], [1.86, -8.75, 33.42], [3.69, -7.62, 31.78], [1.87, -8.78, 31.24], [1.78, -6.58, 29.69], [3.4, -7.62, 28.37], [1.69, -8.37, 27.29], [1.86, -10.91, 43.57], [0.04, -11.97, 43.0], [0.04, -9.83, 41.43], [1.86, -10.88, 39.85], [0.04, -11.95, 39.32], [1.86, -10.88, 37.67], [0.04, -11.95, 37.13], [0.04, -9.81, 35.55], [1.86, -10.87, 33.97], [0.04, -11.94, 33.42], [1.88, -10.89, 31.77], [0.06, -11.92, 31.22], [-0.03, -9.76, 29.69], [1.21, -10.44, 26.81], [-0.23, -12.02, 27.14], [0.04, -1.33, 43.57], [-1.79, -2.4, 43.0], [5.52, -6.64, 41.43], [0.04, -1.3, 39.85], [-1.79, -2.37, 39.32], [0.04, -1.3, 37.67], [-1.79, -2.37, 37.13], [5.52, -6.62, 35.55], [0.04, -1.3, 33.97], [-1.79, -2.37, 33.42], [0.03, -1.26, 31.76], [-1.8, -2.37, 31.18], [5.51, -6.65, 29.54], [0.18, -1.22, 28.2], [-1.1, -2.2, 26.96]], "largest_force_eV_per_A": 0.068}, "notes_on_the_results": {"warnings": ["The joined cell has rearranged, moving an atom of Mg in CaMg₂N₂ by 1.8 Å, and another search could end elsewhere.", "The crystals have begun to react or mix, and the values include that. These atoms have lost at least half of their shortest bonds to their own crystal, and are bonded to the other: 1 Mg of CaMg₂N₂ (from N to O)."]}, "run_times": ["structure search with the learned potential PET-MAD and D3 (267 atoms): 1,027 s on 16 vCPUs (AMD EPYC).", "r²SCAN+rVV10 potentials and edges of a bulk crystal in our DFT code, 2 runs (5 to 14 atoms): 5 to 8 s each on 16 vCPUs (AMD EPYC, Intel Xeon).", "HSE06 band edges of a bulk crystal in our DFT code, 2 runs (5 to 14 atoms): 5 to 19 s each on 16 vCPUs (AMD EPYC, Intel Xeon).", "r²SCAN+rVV10 relaxation of a slab in our DFT code, 3 runs (120 to 267 atoms): 70 to 865 s each on 16 vCPUs (AMD EPYC).", "r²SCAN+rVV10 single point of a slab in our DFT code, 3 runs (120 to 267 atoms): 47 to 196 s each on 16 vCPUs (AMD EPYC)."]}